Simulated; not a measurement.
{"series": "Ordered monolayers: R = octadecyl; bare wurtzite ZnO(10-10); 2.98 molecules per nm²", "what_changes": "the head", "about": "These values are gathered from the members' own records, and the series may have further members that aren't given here. A pair of members is compared in the methods that have both. The methods disagree on it if two put it in opposite orders, each by more than any stated margin, and it's otherwise too close to tell if one is within that margin. Signs are counted likewise. A percentage is null where the mean size is within the margin. Agreement between methods doesn't show that they're right.", "quantities": [{"quantity": "the energy of the equation, per molecule, in eV", "methods_and_checks": ["Plane-wave PAW DFT in VASP 6.6.1, at 0 K with no vibrations. rev-vdW-DF2 relaxed the structures, and r²SCAN+rVV10, optB88-vdW and BEEF-vdW are single points on those. These calculations missed our marks against measured monolayers, as their changes of work function are off by 69 to 87%, mostly too negative, and their energies are unchecked. A second, harder search of 55 random layers found a packing over 0.1 eV lower for 3 of them, by up to 0.3 eV (16%). It moved their changes of work function, which depend strongly on the packing, by about 0.14 eV (12%) on average, and by up to 1.6 eV."], "members": [{"member": "R–COOH → RCOO* + H*", "rev-vdW-DF2": -3.67, "r²SCAN+rVV10": -3.9, "optB88-vdW": -4.41, "BEEF-vdW": -3.27}, {"member": "R–NH₂ → RNH₂*", "rev-vdW-DF2": -2.9, "r²SCAN+rVV10": -3.05, "optB88-vdW": -3.58, "BEEF-vdW": -2.24}, {"member": "R–OH → RO* + H*", "rev-vdW-DF2": -2.79, "r²SCAN+rVV10": -2.94, "optB88-vdW": -3.46, "BEEF-vdW": -2.2}, {"member": "R–PO(OH)₂ → RPO₃H* + H*", "rev-vdW-DF2": -4.51, "r²SCAN+rVV10": -4.87, "optB88-vdW": -5.27, "BEEF-vdW": -3.83}, {"member": "R–SH → RS* + H*", "rev-vdW-DF2": -3.32, "r²SCAN+rVV10": -3.53, "optB88-vdW": -4.0, "BEEF-vdW": -2.75}, {"member": "R–SO₃H → RSO₃* + H*", "rev-vdW-DF2": -4.11, "r²SCAN+rVV10": -4.33, "optB88-vdW": -4.84, "BEEF-vdW": -3.82}], "agreement": {"margin": 0.1, "all methods": {"on_each_member's_sign": {"agree": 6, "disagree": 0}, "on_each_pair's_order": {"agree": 13, "disagree": 0, "too_close_to_tell": 2}}, "r²SCAN+rVV10 against rev-vdW-DF2": {"on_each_member's_sign": {"agree": 6, "disagree": 0}, "on_each_pair's_order": {"agree": 15, "disagree": 0}, "mean_difference": -0.22, "mean_absolute_difference_as_percent_of_the_mean_size": 6.2, "mean_absolute_difference_in_changes_between_members_as_percent_of_their_mean_size": 10.3}, "optB88-vdW against rev-vdW-DF2": {"on_each_member's_sign": {"agree": 6, "disagree": 0}, "on_each_pair's_order": {"agree": 15, "disagree": 0}, "mean_difference": -0.71, "mean_absolute_difference_as_percent_of_the_mean_size": 20.0, "mean_absolute_difference_in_changes_between_members_as_percent_of_their_mean_size": 5.4}, "BEEF-vdW against rev-vdW-DF2": {"on_each_member's_sign": {"agree": 6, "disagree": 0}, "on_each_pair's_order": {"agree": 13, "disagree": 0, "too_close_to_tell": 2}, "mean_difference": 0.532, "mean_absolute_difference_as_percent_of_the_mean_size": 15.0, "mean_absolute_difference_in_changes_between_members_as_percent_of_their_mean_size": 21.9}}}, {"quantity": "the change of work function, in eV", "methods_and_checks": ["Plane-wave PAW DFT in VASP 6.6.1, at 0 K with no vibrations. rev-vdW-DF2 relaxed the structures, and r²SCAN+rVV10, optB88-vdW and BEEF-vdW are single points on those. These calculations missed our marks against measured monolayers, as their changes of work function are off by 69 to 87%, mostly too negative, and their energies are unchecked. A second, harder search of 55 random layers found a packing over 0.1 eV lower for 3 of them, by up to 0.3 eV (16%). It moved their changes of work function, which depend strongly on the packing, by about 0.14 eV (12%) on average, and by up to 1.6 eV."], "members": [{"member": "R–COOH → RCOO* + H*", "rev-vdW-DF2": -0.77, "r²SCAN+rVV10": -0.72, "optB88-vdW": -0.77, "BEEF-vdW": -0.68}, {"member": "R–NH₂ → RNH₂*", "rev-vdW-DF2": -2.04, "r²SCAN+rVV10": -2.03, "optB88-vdW": -2.05, "BEEF-vdW": -2.02}, {"member": "R–OH → RO* + H*", "rev-vdW-DF2": -0.77, "r²SCAN+rVV10": -0.72, "optB88-vdW": -0.77, "BEEF-vdW": -0.67}, {"member": "R–PO(OH)₂ → RPO₃H* + H*", "rev-vdW-DF2": -0.56, "r²SCAN+rVV10": -0.48, "optB88-vdW": -0.56, "BEEF-vdW": -0.45}, {"member": "R–SH → RS* + H*", "rev-vdW-DF2": -1.18, "r²SCAN+rVV10": -1.13, "optB88-vdW": -1.18, "BEEF-vdW": -1.09}, {"member": "R–SO₃H → RSO₃* + H*", "rev-vdW-DF2": 0.03, "r²SCAN+rVV10": 0.1, "optB88-vdW": 0.03, "BEEF-vdW": 0.13}], "agreement": {"margin": 0.3, "all methods": {"on_each_member's_sign": {"agree": 5, "disagree": 0, "too_close_to_tell": 1}, "on_each_pair's_order": {"agree": 12, "disagree": 0, "too_close_to_tell": 3}}, "r²SCAN+rVV10 against rev-vdW-DF2": {"on_each_member's_sign": {"agree": 5, "disagree": 0, "too_close_to_tell": 1}, "on_each_pair's_order": {"agree": 12, "disagree": 0, "too_close_to_tell": 3}, "mean_difference": 0.0517, "mean_absolute_difference_as_percent_of_the_mean_size": 5.8, "mean_absolute_difference_in_changes_between_members_as_percent_of_their_mean_size": 3.4}, "optB88-vdW against rev-vdW-DF2": {"on_each_member's_sign": {"agree": 5, "disagree": 0, "too_close_to_tell": 1}, "on_each_pair's_order": {"agree": 12, "disagree": 0, "too_close_to_tell": 3}, "mean_difference": -0.00167, "mean_absolute_difference_as_percent_of_the_mean_size": 0.2, "mean_absolute_difference_in_changes_between_members_as_percent_of_their_mean_size": 0.4}, "BEEF-vdW against rev-vdW-DF2": {"on_each_member's_sign": {"agree": 5, "disagree": 0, "too_close_to_tell": 1}, "on_each_pair's_order": {"agree": 12, "disagree": 0, "too_close_to_tell": 3}, "mean_difference": 0.085, "mean_absolute_difference_as_percent_of_the_mean_size": 9.5, "mean_absolute_difference_in_changes_between_members_as_percent_of_their_mean_size": 4.0}}}]}